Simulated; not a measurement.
{"series": "Core-level shifts of F in bixbyite Y₂O₃", "what_changes": "its site, its partner and the charge", "about": "These values are gathered from the members' own records, and the series may have further members that aren't given here. A pair of members is compared in the methods that have both. The methods disagree on it if two put it in opposite orders, each by more than any stated margin, and it's otherwise too close to tell if one is within that margin. Signs are counted likewise. A percentage is null where the mean size is within the margin. Agreement between methods doesn't show that they're right.", "quantities": [{"quantity": "its F 1s shift, against the line of F_O(+1) in the same crystal, in eV", "methods_and_checks": ["Each is a ΔSCF shift in VASP, with a whole core hole, on r²SCAN's structure in a cell of 160 sites, and is positive for a higher binding energy. A small v is a vacancy. This method missed its lab check: r²SCAN's shifts of hosts' atoms were a mean 56% off those measured for the same bonds at surfaces, at interfaces and in films, mostly too large at charged defects and too small at neutral ones, and its shifts of guests were 89% off. That of Si–H in silicon had the wrong sign, and no metal's line was checked."], "members": [{"member": "Al_Y–F_O(+1)", "note": "The F has 3 Y at 2.25 to 2.31 Å, 3 O at 2.77 to 2.86 Å and 1 Al at 2.91 Å. The site of Y that holds Al is of kind 2 of 2, which has 6 O at 2.25 to 2.33 Å in the perfect crystal.", "r²SCAN": -0.49, "HSE06": -0.5, "PBEsol": -0.45}, {"member": "Al_Y–F_O(-1)", "note": "The F has 3 Y at 2.26 to 2.38 Å and 2 O at 2.82 to 2.83 Å. The empty site of Y is of kind 2 of 2, which has 6 O at 2.25 to 2.33 Å in the perfect crystal.", "r²SCAN": -1.16, "HSE06": -1.18, "PBEsol": -1.11}, {"member": "Ca_Y–F_O(0)", "note": "The F has 3 Y at 2.33 to 2.46 Å, 1 Ca at 2.43 Å and 4 O at 2.86 to 2.99 Å. The site of Y that holds Ca is of kind 1 of 2, which has 6 O at 2.28 Å in the perfect crystal.", "r²SCAN": -0.46, "HSE06": -0.47, "PBEsol": -0.44}, {"member": "F_O(-1)", "note": "The F has 4 Y at 2.30 to 2.40 Å and 5 O at 2.56 to 2.63 Å.", "r²SCAN": -1.91, "HSE06": -2.0, "PBEsol": -1.71}, {"member": "F_O–F_O(0), its first F", "note": "The F has 4 Y at 2.32 to 2.46 Å, 1 F at 2.48 Å and 4 O at 2.58 to 2.71 Å.", "r²SCAN": -1.57, "HSE06": -1.64, "PBEsol": -1.41}, {"member": "F_O–F_O(0), its second F", "note": "The F has 4 Y at 2.28 to 2.56 Å, 1 F at 2.48 Å and 3 O at 2.77 to 2.88 Å.", "r²SCAN": -0.53, "HSE06": -0.56, "PBEsol": -0.49}, {"member": "F_O–Ge_Y(+2)", "note": "The F has 3 Y at 2.26 to 2.32 Å, 4 O at 2.77 to 2.91 Å and 1 Ge at 2.89 Å. The site of Y that holds Ge is of kind 2 of 2, which has 6 O at 2.25 to 2.33 Å in the perfect crystal.", "r²SCAN": -0.21, "HSE06": -0.21, "PBEsol": -0.19}, {"member": "F_O–Ge_Y(-2)", "note": "The F has 3 Y at 2.20 to 2.38 Å and 4 O at 2.75 to 2.82 Å. The site of Y that holds Ge is of kind 2 of 2, which has 6 O at 2.25 to 2.33 Å in the perfect crystal.", "r²SCAN": -1.85, "HSE06": -1.89, "PBEsol": -1.7}, {"member": "F_O–Ge_Y(0)", "note": "The F has 3 Y at 2.25 to 2.42 Å and 2 O at 2.75 to 2.78 Å. The site of Y that holds Ge is of kind 1 of 2, which has 6 O at 2.28 Å in the perfect crystal.", "r²SCAN": -1.06, "HSE06": -1.08, "PBEsol": -0.96}, {"member": "F_O–H_i(0)", "note": "The F has 4 Y at 2.34 to 2.55 Å and 4 O at 2.87 to 2.93 Å.", "r²SCAN": -0.49, "HSE06": -0.5, "PBEsol": -0.49}, {"member": "F_O–Hf_Y(0)", "note": "The F has 4 Y at 2.28 to 2.44 Å and 5 O at 2.56 to 2.66 Å. The site of Y that holds Hf is of kind 2 of 2, which has 6 O at 2.25 to 2.33 Å in the perfect crystal.", "r²SCAN": -1.64, "HSE06": -1.71, "PBEsol": -1.47}, {"member": "F_O–N_O(0)", "note": "The F has 4 Y at 2.31 to 2.52 Å, 4 O at 2.88 to 2.99 Å and 1 N at 2.99 Å.", "r²SCAN": -0.45, "HSE06": -0.47, "PBEsol": -0.43}, {"member": "F_O–Si_Y(+2)", "note": "The F has 3 Y at 2.25 to 2.30 Å and 3 O at 2.75 to 2.81 Å. The site of Y that holds Si is of kind 2 of 2, which has 6 O at 2.25 to 2.33 Å in the perfect crystal.", "r²SCAN": -0.26, "HSE06": -0.26, "PBEsol": -0.23}, {"member": "F_O–Si_Y(-2)", "note": "The F has 3 Y at 2.19 to 2.39 Å and 4 O at 2.69 to 2.76 Å. The empty site of Y is of kind 2 of 2, which has 6 O at 2.25 to 2.33 Å in the perfect crystal.", "r²SCAN": -2.08, "HSE06": -2.13, "PBEsol": -1.93}, {"member": "F_O–Si_Y(0)", "note": "The F has 3 Y at 2.25 to 2.38 Å and 2 O at 2.82 to 2.83 Å. The empty site of Y is of kind 2 of 2, which has 6 O at 2.25 to 2.33 Å in the perfect crystal.", "r²SCAN": -0.99, "HSE06": -1.01, "PBEsol": -0.94}, {"member": "F_O–Zr_Y(-2)", "note": "The F has 4 Y at 2.30 to 2.41 Å and 5 O at 2.57 to 2.71 Å. The site of Y that holds Zr is of kind 2 of 2, which has 6 O at 2.25 to 2.33 Å in the perfect crystal. In the search for starts, another spin was too close to this closed shell to tell which is lower.", "r²SCAN": -2.07, "HSE06": -2.16, "PBEsol": -1.89}, {"member": "F_O–Zr_Y(0)", "note": "The F has 3 Y at 2.25 to 2.38 Å and 2 O at 2.80 to 2.86 Å. The site of Y that holds Zr is of kind 2 of 2, which has 6 O at 2.25 to 2.33 Å in the perfect crystal. With the hole the far atoms feel only part of the charge that they do of a hole in the perfect crystal (73% in PBEsol). So some charge may have fallen towards that hole, or another final state may lie close by, and this shift is less sure.", "r²SCAN": -1.01, "HSE06": -1.03, "PBEsol": -0.98}, {"member": "F_O–v_O(+1)", "note": "The F has 4 Y at 2.35 to 2.41 Å and 4 O at 2.83 to 2.89 Å.", "r²SCAN": -0.28, "HSE06": -0.3, "PBEsol": -0.25}, {"member": "F_O–v_Y(-2)", "note": "The F has 3 Y at 2.26 to 2.40 Å and 2 O at 2.79 to 2.81 Å. The empty site of Y is of kind 1 of 2, which has 6 O at 2.28 Å in the perfect crystal.", "r²SCAN": -1.39, "HSE06": -1.41, "PBEsol": -1.32}], "agreement": {"margin": 0.1, "all methods": {"on_each_member's_sign": {"agree": 19, "disagree": 0}, "on_each_pair's_order": {"agree": 150, "disagree": 0, "too_close_to_tell": 21}}, "HSE06 against r²SCAN": {"on_each_member's_sign": {"agree": 19, "disagree": 0}, "on_each_pair's_order": {"agree": 151, "disagree": 0, "too_close_to_tell": 20}, "mean_difference": -0.0321, "mean_absolute_difference_as_percent_of_the_mean_size": 3.1, "mean_absolute_difference_in_changes_between_members_as_percent_of_their_mean_size": 4.0}, "PBEsol against r²SCAN": {"on_each_member's_sign": {"agree": 19, "disagree": 0}, "on_each_pair's_order": {"agree": 150, "disagree": 0, "too_close_to_tell": 21}, "mean_difference": 0.0795, "mean_absolute_difference_as_percent_of_the_mean_size": 7.6, "mean_absolute_difference_in_changes_between_members_as_percent_of_their_mean_size": 9.7}}}]}